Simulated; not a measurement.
{"material": "Pm-3m Ca₃SnO(110) on P-4m2 AlInAs₂(112) [zincblende (110)]", "family": "junctions of semiconductors and insulators", "design": {"substrate": "AlInAs2", "film": "Ca3SnO", "fit": 1}, "method": "One abrupt interface between two stoichiometric slabs in vacuum, at 0 K, with the film strained to the substrate. Indices are on the axes of each space group's standard setting. Each crystal was relaxed beforehand in r²SCAN+rVV10 in VASP. The learned potential PET-MAD ranked its faces and endings, and with D3 chose the arrangement, and but for magnetic metals and some other magnets set the film's thinning and inner displacements and each slab's far face, which DFT holds as they are. r²SCAN+rVV10 in our DFT code (PAW, 480 eV, dipole correction) relaxed up to 6 Å on each side of the interface, and the same atoms of each slab alone, for up to three pairs of endings. The values are those of the pair with the highest work of separation less the cost of its two cuts, which is the potential's less what the bare slabs gain in DFT. Band edges are those of the unstrained bulk crystals in HSE06, plus any spin–orbit shift from r²SCAN in VASP, lined up by the atoms' potentials in each slab's middle, and followed to the interface along any field there.", "check_against_measurements": {"summary": "The valence offsets were compared with published measurements on 103 pairs, whatever face was measured, and the conduction offsets on 40, many of them derived from measured gaps. They were 0.91 and 0.93 eV off (root mean square). Half of the valence offsets were within 0.38 eV, but 19 missed by over 1 eV, and the worst by 3.9 eV. Sorted afterwards, those with a face that is said to be made neutral by a partly filled plane, or with a warning of a field, did no better than predicting no change, and those with a gap of over 6 eV were about 1.2 eV off. The work and the dipole are unchecked. About a fifth of the library was added after this comparison: most of its magnets, ordered alloys and semimetals, every crystal of over 24 atoms, and those with Pr, Nd or a noble gas.", "properties": {"valence offset": {"bar": "missed, with a mean error in a change of 0.92 eV, against a bar of 0.35 and 1.76 for predicting no change", "least_change_taken_as_resolved": "0.95 eV"}, "conduction offset": {"bar": "missed, with a mean error in a change of 0.70 eV, against a bar of 0.35 and 1.42 for predicting no change", "least_change_taken_as_resolved": "0.95 eV"}}}, "warnings": ["AlInAs₂ is a small ordered cell, which stands for a crystal whose mixed atoms are usually disordered. Its gap and band edges may differ from a random one's by a few tenths of an eV.", "Nothing tests how far the two crystals would react in time, or whether this interface could be grown. Other faces, endings or oxygen contents can give very different values."], "caution": "Some of these results are doubtful; see the notes after them.", "substrate": {"formula": "AlInAs2", "space_group": "P-4m2", "lattice_lengths_A": [4.14, 4.14, 5.898], "face": "(112)", "cells_in_the_ending": 1, "outer_planes_before_relaxing": "AlInAs₂, AlInAs₂ at 2.2 Å", "on_the_relaxed_bare_face": "each element's outermost atom lies at a depth of 0.0 Å for As, 0.7 Å for In and 0.8 Å for Al", "hse06_gap_eV": 1.4, "r2scan_rvv10_gap_without_spin_orbit_coupling_eV": 1.22, "spin_orbit_coupling_included": true, "bare_ionisation_energy_eV": 5.35, "bare_electron_affinity_eV": 3.95}, "film": {"formula": "Ca3SnO", "space_group": "Pm-3m", "lattice_lengths_A": [4.809, 4.809, 4.809], "face": "(110)", "cells_in_the_ending": 1, "outer_planes_before_relaxing": "Ca, CaSnO at 1.7 Å (the cut goes through a plane of Ca₂, and leaves it partly filled, with Ca)", "on_the_relaxed_bare_face": "each element's outermost atom lies at a depth of 0.0 Å for Ca, 1.4 Å for O and 1.4 Å for Sn", "note": "The lattice lengths are the unstrained crystal's, and the bare levels the strained film's.", "hse06_gap_eV": 0.24, "r2scan_rvv10_gap_without_spin_orbit_coupling_eV": 0.12, "spin_orbit_coupling_included": true, "bare_ionisation_energy_eV": 1.81, "bare_electron_affinity_eV": 1.57}, "fit": "3 cells of Ca₃SnO(110) on 2 of AlInAs₂(112), with [1-11] along [11-1], in 97.3 Å² and 193 atoms; the film is strained by −0.2% and −0.6% in the plane and +0.3% along its normal", "values": {"valence_offset_eV": 1.2, "conduction_offset_eV": 0.04, "work_of_separation_J_per_m2": 1.06, "shortest_distance_across_A": 2.68, "interface_dipole_eV": -2.34, "alignment": "between types I and II, as the two conduction edges are nearly level"}, "standard_errors": {}, "definitions": {"valence_offset_eV": "The film's valence edge less the substrate's.", "conduction_offset_eV": "The film's conduction edge less the substrate's.", "work_of_separation_J_per_m2": "The energy to part the interface into two relaxed slabs, with the film still strained.", "shortest_distance_across_A": "The shortest distance between an atom of the substrate and one of the film.", "interface_dipole_eV": "How far joining raises the film's levels against the substrate's, from where a common vacuum level puts them."}, "search": ["the learned potential PET-MAD, with D3's dispersion, relaxed 32 placings, and has a work of separation of 1.08 J/m² for this one", "AlInAs₂ ends, before relaxing and in one cell of its face, in AlInAs₂, AlInAs₂ at 2.2 Å", "Ca₃SnO ends, before relaxing and in one cell of its face, in Ca, CaSnO at 1.7 Å (the cut goes through a plane of Ca₂, and leaves it partly filled, with Ca)", "AlInAs₂'s indices are on its ordered cell's axes, and its (112) is the (110) face of its parent zincblende"], "other_endings": [], "bonding": "shortest distance across 2.68 Å (Sn–As, the film's atom first); contacts within 1.17 times their covalent radii and 0.7 Å of both atoms' shortest: Sn–As 1.0 per nm² at 2.68 Å, Sn–In 1.0 per nm² at 2.90 Å, Ca–As 9.2 per nm² at 2.91–3.29 Å, Ca–In 4.1 per nm² at 3.18–3.69 Å, Ca–Al 1.0 per nm² at 3.31 Å", "structure": {"cell_A": [[0.0, 8.311, 0.0], [-11.709, 0.0, 0.0], [0.0, 0.0, 60.48]], "symbols": "As In Al As As In Al As As In Al As As In Al As As In Al As As In Al As As In Al As As In Al As As In Al As As In Al As As In Al As As In Al As As In Al As As In Al As As In Al As As In Al As As In Al As As In Al As As In Al As As In Al As As In Al As As In Al As Ca Ca Sn O Ca Ca Ca Sn O Ca Ca Ca Sn O Ca Ca Ca Sn O Ca Ca Ca Sn O Ca Ca Ca Sn O Ca Ca Ca Sn O Ca Ca Ca Sn O Ca Ca Ca Sn O Ca Ca Ca Sn O Ca Ca Ca Sn O Ca Ca Ca Sn O Ca Ca Ca Sn O Ca Ca Ca Sn O Ca Ca Ca Sn O Ca Ca Ca Sn O Ca Ca Ca Sn O Ca Ca Ca Sn O Ca Ca Ca Sn O Ca Ca Ca Sn O Ca Ca Ca Sn O Ca", "substrate_atoms": 88, "positions_from_the_learned_potential_A": [[-1.55, 1.82, 7.17], [-6.28, 4.05, 7.93], [-0.43, 8.14, 7.98], [-1.75, 6.2, 7.35], [-4.4, 8.08, 9.5], [-2.91, 1.93, 9.45], [-2.93, 6.1, 9.5], [-4.37, 4.1, 9.69], [-1.48, 6.02, 11.54], [-5.88, 8.2, 11.67], [-5.87, 4.03, 11.67], [-1.5, 2.05, 11.7], [-4.39, 3.96, 13.63], [-2.93, 6.12, 13.72], [-2.93, 1.97, 13.72], [-4.39, 8.29, 13.81], [-1.46, 1.9, 15.71], [-0.0, 4.06, 15.8], [-5.85, 8.22, 15.8], [-1.46, 6.23, 15.89], [-4.39, 8.14, 17.79], [-2.93, 2.0, 17.88], [-2.93, 6.16, 17.88], [-4.39, 4.17, 17.96], [-1.46, 6.08, 19.86], [-5.85, 8.25, 19.95], [-0.0, 4.09, 19.95], [-1.46, 2.11, 20.04], [-4.39, 4.02, 21.94], [-2.93, 6.19, 22.03], [-2.93, 2.03, 22.03], [-4.39, 0.04, 22.12], [-1.47, 1.93, 23.97], [-5.91, 4.11, 24.05], [-5.8, 8.31, 24.17], [-1.45, 6.29, 24.21], [-4.24, 0.01, 26.19], [-2.61, 2.14, 26.31], [-2.9, 6.26, 26.22], [-4.33, 4.23, 26.17], [-1.79, 5.74, 28.34], [-5.43, 8.26, 28.54], [-6.25, 4.37, 27.55], [-0.16, 2.09, 29.48], [-7.4, 1.82, 7.17], [-0.42, 4.05, 7.93], [-6.29, 8.14, 7.98], [-7.6, 6.2, 7.35], [-10.25, 8.08, 9.5], [-8.76, 1.93, 9.45], [-8.78, 6.1, 9.5], [-10.23, 4.1, 9.69], [-7.33, 6.02, 11.54], [-0.02, 8.2, 11.67], [-0.01, 4.03, 11.67], [-7.36, 2.05, 11.7], [-10.25, 3.96, 13.63], [-8.78, 6.12, 13.72], [-8.78, 1.97, 13.72], [-10.25, 8.29, 13.81], [-7.32, 1.9, 15.71], [-5.85, 4.06, 15.8], [0.0, 8.22, 15.8], [-7.32, 6.23, 15.89], [-10.25, 8.14, 17.79], [-8.78, 2.0, 17.88], [-8.78, 6.16, 17.88], [-10.25, 4.17, 17.96], [-7.32, 6.08, 19.86], [0.0, 8.25, 19.95], [-5.85, 4.09, 19.95], [-7.32, 2.11, 20.04], [-10.25, 4.02, 21.94], [-8.78, 6.19, 22.03], [-8.78, 2.03, 22.03], [-10.25, 0.04, 22.12], [-7.35, 1.93, 24.05], [-0.02, 4.1, 24.07], [-0.0, 8.28, 24.09], [-7.31, 6.32, 24.2], [-10.44, 8.17, 26.21], [-8.85, 1.96, 26.21], [-8.85, 6.3, 26.13], [-10.31, 4.18, 26.32], [-7.47, 6.29, 28.21], [-11.4, 7.52, 28.71], [-0.74, 3.61, 27.66], [-7.18, 2.31, 28.35], [-11.48, 5.56, 53.31], [-10.76, 0.38, 52.0], [-0.98, 3.12, 51.9], [-0.83, 7.06, 51.95], [-1.96, 0.37, 50.45], [-0.01, 5.9, 50.12], [-0.93, 3.05, 48.55], [-10.72, 0.33, 48.53], [-2.9, 1.69, 48.52], [-11.68, 5.84, 46.86], [-1.92, 0.3, 46.86], [-10.7, 0.3, 45.15], [-0.94, 3.07, 45.15], [-0.94, 7.23, 45.15], [-1.92, 0.3, 43.45], [-11.68, 5.84, 43.45], [-0.94, 3.07, 41.74], [-10.7, 0.3, 41.74], [-2.9, 1.69, 41.74], [-11.68, 5.84, 40.04], [-1.92, 0.3, 40.04], [-10.7, 0.3, 38.33], [-0.94, 3.07, 38.33], [-0.94, 7.23, 38.33], [-1.92, 0.3, 36.62], [-11.68, 5.84, 36.62], [-0.91, 3.05, 34.96], [-10.71, 0.32, 35.03], [-2.94, 1.7, 34.96], [-11.7, 5.89, 33.25], [-2.07, 0.33, 33.21], [-10.93, 0.36, 31.66], [-0.97, 3.23, 31.75], [-0.98, 7.31, 31.89], [-9.65, 4.16, 29.28], [-3.68, 2.79, 53.31], [-2.95, 5.92, 52.0], [-4.88, 0.35, 51.9], [-4.74, 4.29, 51.95], [-5.86, 5.91, 50.45], [-3.92, 3.13, 50.12], [-4.83, 0.28, 48.55], [-2.92, 5.87, 48.53], [-6.8, 7.23, 48.52], [-3.87, 3.07, 46.86], [-5.82, 5.84, 46.86], [-2.9, 5.84, 45.15], [-4.85, 0.3, 45.15], [-4.85, 4.46, 45.15], [-5.82, 5.84, 43.45], [-3.87, 3.07, 43.45], [-4.85, 0.3, 41.74], [-2.9, 5.84, 41.74], [-6.8, 7.23, 41.74], [-3.87, 3.07, 40.04], [-5.82, 5.84, 40.04], [-2.9, 5.84, 38.33], [-4.85, 0.3, 38.33], [-4.85, 4.46, 38.33], [-5.82, 5.84, 36.62], [-3.87, 3.07, 36.62], [-4.88, 0.28, 34.95], [-2.92, 5.85, 34.95], [-6.79, 7.26, 34.98], [-3.89, 3.17, 33.2], [-5.73, 5.84, 32.86], [-2.67, 6.16, 31.1], [-4.91, 0.35, 31.38], [-4.76, 4.28, 31.41], [-3.55, 3.1, 29.85], [-7.58, 0.02, 53.31], [-6.85, 3.15, 52.0], [-8.78, 5.89, 51.9], [-8.64, 1.52, 51.95], [-9.77, 3.14, 50.45], [-7.82, 0.36, 50.12], [-8.73, 5.82, 48.55], [-6.82, 3.1, 48.53], [-10.7, 4.46, 48.52], [-7.77, 0.3, 46.86], [-9.73, 3.07, 46.86], [-6.8, 3.07, 45.15], [-8.75, 5.84, 45.15], [-8.75, 1.69, 45.15], [-9.73, 3.07, 43.45], [-7.77, 0.3, 43.45], [-8.75, 5.84, 41.74], [-6.8, 3.07, 41.74], [-10.7, 4.46, 41.74], [-7.77, 0.3, 40.04], [-9.73, 3.07, 40.04], [-6.8, 3.07, 38.33], [-8.75, 5.84, 38.33], [-8.75, 1.69, 38.33], [-9.73, 3.07, 36.62], [-7.77, 0.3, 36.62], [-8.71, 5.82, 34.95], [-6.77, 3.06, 34.94], [-10.7, 4.44, 35.02], [-7.81, 0.3, 33.27], [-9.68, 3.1, 33.15], [-6.82, 3.07, 31.31], [-8.78, 5.86, 31.76], [-8.76, 1.59, 31.68], [-8.31, 0.19, 29.96]], "relaxed_positions_A": [[-1.55, 1.82, 7.17], [-6.28, 4.05, 7.93], [-0.43, 8.14, 7.98], [-1.75, 6.2, 7.35], [-4.4, 8.08, 9.5], [-2.91, 1.93, 9.45], [-2.93, 6.1, 9.5], [-4.37, 4.1, 9.69], [-1.48, 6.02, 11.54], [-5.88, 8.2, 11.67], [-5.87, 4.03, 11.67], [-1.5, 2.05, 11.7], [-4.39, 3.96, 13.63], [-2.93, 6.12, 13.72], [-2.93, 1.97, 13.72], [-4.39, 8.29, 13.81], [-1.46, 1.9, 15.71], [0.0, 4.06, 15.8], [-5.85, 8.22, 15.8], [-1.46, 6.23, 15.89], [-4.39, 8.14, 17.79], [-2.93, 2.0, 17.88], [-2.93, 6.16, 17.88], [-4.39, 4.17, 17.96], [-1.46, 6.08, 19.86], [-5.85, 8.25, 19.95], [0.0, 4.09, 19.95], [-1.46, 2.11, 20.04], [-4.39, 4.02, 21.94], [-2.93, 6.19, 22.03], [-2.93, 2.03, 22.03], [-4.39, 0.04, 22.12], [-1.48, 1.94, 23.97], [-5.91, 4.1, 24.06], [-5.8, 8.31, 24.18], [-1.46, 6.3, 24.21], [-4.26, 0.02, 26.2], [-2.61, 2.13, 26.34], [-2.9, 6.26, 26.23], [-4.32, 4.23, 26.16], [-1.8, 5.73, 28.35], [-5.45, 8.26, 28.56], [-6.25, 4.37, 27.53], [0.06, 2.11, 29.49], [-7.4, 1.82, 7.17], [-0.42, 4.05, 7.93], [-6.29, 8.14, 7.98], [-7.6, 6.2, 7.35], [-10.25, 8.08, 9.5], [-8.76, 1.93, 9.45], [-8.78, 6.1, 9.5], [-10.23, 4.1, 9.69], [-7.33, 6.02, 11.54], [-0.02, 8.2, 11.67], [-0.01, 4.03, 11.67], [-7.36, 2.05, 11.7], [-10.25, 3.96, 13.63], [-8.78, 6.12, 13.72], [-8.78, 1.97, 13.72], [-10.25, 8.29, 13.81], [-7.32, 1.9, 15.71], [-5.85, 4.06, 15.8], [0.0, 8.22, 15.8], [-7.32, 6.23, 15.89], [-10.25, 8.14, 17.79], [-8.78, 2.0, 17.88], [-8.78, 6.16, 17.88], [-10.25, 4.17, 17.96], [-7.32, 6.08, 19.86], [0.0, 8.25, 19.95], [-5.85, 4.09, 19.95], [-7.32, 2.11, 20.04], [-10.25, 4.02, 21.94], [-8.78, 6.19, 22.03], [-8.78, 2.03, 22.03], [-10.25, 0.04, 22.12], [-7.36, 1.93, 24.06], [-0.03, 4.11, 24.07], [0.01, 8.29, 24.11], [-7.31, 6.33, 24.18], [-10.43, 8.2, 26.23], [-8.87, 2.01, 26.23], [-8.85, 6.32, 26.12], [-10.33, 4.22, 26.31], [-7.45, 6.3, 28.17], [-11.41, 7.49, 28.75], [-0.74, 3.58, 27.71], [-7.17, 2.32, 28.35], [-11.49, 5.53, 53.32], [-10.76, 0.35, 52.01], [-0.98, 3.09, 51.91], [-0.84, 7.03, 51.96], [-1.96, 0.33, 50.46], [-0.02, 5.87, 50.13], [-0.93, 3.02, 48.56], [-10.73, 0.3, 48.54], [-2.9, 1.66, 48.53], [-11.68, 5.81, 46.87], [-1.92, 0.27, 46.87], [-10.7, 0.27, 45.16], [-0.95, 3.04, 45.16], [-0.95, 7.2, 45.16], [-1.92, 0.27, 43.46], [-11.68, 5.81, 43.46], [-0.95, 3.04, 41.75], [-10.7, 0.27, 41.75], [-2.9, 1.66, 41.75], [-11.68, 5.81, 40.05], [-1.92, 0.27, 40.05], [-10.7, 0.27, 38.34], [-0.95, 3.04, 38.34], [-0.95, 7.2, 38.34], [-1.92, 0.27, 36.64], [-11.68, 5.81, 36.64], [-0.91, 3.02, 34.97], [-10.72, 0.29, 35.04], [-2.94, 1.67, 34.96], [-11.69, 5.85, 33.27], [-2.04, 0.3, 33.23], [-10.93, 0.3, 31.68], [-0.99, 3.18, 31.72], [-0.98, 7.27, 31.91], [-9.62, 4.31, 29.27], [-3.68, 2.76, 53.32], [-2.95, 5.89, 52.01], [-4.88, 0.32, 51.91], [-4.74, 4.26, 51.96], [-5.87, 5.87, 50.46], [-3.92, 3.1, 50.13], [-4.83, 0.25, 48.56], [-2.92, 5.84, 48.54], [-6.8, 7.2, 48.53], [-3.87, 3.04, 46.87], [-5.83, 5.81, 46.87], [-2.9, 5.81, 45.16], [-4.85, 0.27, 45.16], [-4.85, 4.43, 45.16], [-5.83, 5.81, 43.46], [-3.87, 3.04, 43.46], [-4.85, 0.27, 41.75], [-2.9, 5.81, 41.75], [-6.8, 7.2, 41.75], [-3.87, 3.04, 40.05], [-5.83, 5.81, 40.05], [-2.9, 5.81, 38.34], [-4.85, 0.27, 38.34], [-4.85, 4.43, 38.34], [-5.83, 5.81, 36.64], [-3.87, 3.04, 36.64], [-4.88, 0.26, 34.96], [-2.92, 5.81, 34.94], [-6.78, 7.22, 34.98], [-3.89, 3.14, 33.2], [-5.74, 5.82, 32.9], [-2.68, 6.11, 31.14], [-4.91, 0.34, 31.38], [-4.76, 4.26, 31.43], [-3.6, 3.1, 29.83], [-7.58, -0.01, 53.32], [-6.86, 3.12, 52.01], [-8.79, 5.86, 51.91], [-8.64, 1.49, 51.96], [-9.77, 3.1, 50.46], [-7.82, 0.33, 50.13], [-8.74, 5.79, 48.56], [-6.82, 3.07, 48.54], [-10.71, 4.43, 48.53], [-7.78, 0.27, 46.87], [-9.73, 3.04, 46.87], [-6.8, 3.04, 45.16], [-8.75, 5.81, 45.16], [-8.75, 1.66, 45.16], [-9.73, 3.04, 43.46], [-7.78, 0.27, 43.46], [-8.75, 5.81, 41.75], [-6.8, 3.04, 41.75], [-10.7, 4.43, 41.75], [-7.78, 0.27, 40.05], [-9.73, 3.04, 40.05], [-6.8, 3.04, 38.34], [-8.75, 5.81, 38.34], [-8.75, 1.66, 38.34], [-9.73, 3.04, 36.64], [-7.78, 0.27, 36.64], [-8.72, 5.8, 34.98], [-6.77, 3.04, 34.92], [-10.7, 4.41, 35.01], [-7.82, 0.27, 33.28], [-9.7, 3.05, 33.16], [-6.84, 3.03, 31.34], [-8.76, 5.84, 31.82], [-8.75, 1.54, 31.71], [-8.38, 0.2, 29.92]], "largest_force_eV_per_A": 0.037}, "notes_on_the_results": {"warnings": ["Ca₃SnO's bare levels, and so the dipole, are those of its partly filled plane, and may be far from a real surface's. So may the line-up, where the crystals hardly bond.", "r²SCAN all but closes Ca₃SnO's gap, so its edges are less sure.", "The joined cell has next to no gap in r²SCAN, so the offsets depend on how the states there are filled.", "The joined cell has rearranged, moving an atom of As in AlInAs₂ by 1.9 Å and an atom of Ca in Ca₃SnO by 2.6 Å, and another search could end elsewhere.", "The crystals have begun to react or mix, and the values include that. These atoms have lost at least half of their shortest bonds to their own crystal, and are bonded to the other: 1 Ca of Ca₃SnO (from O to As)."]}, "run_times": ["structure search with the learned potential PET-MAD and D3 (193 atoms): 556 s on 16 vCPUs (AMD EPYC).", "r²SCAN+rVV10 potentials and edges of a bulk crystal in our DFT code, 2 runs (4 to 5 atoms): 4 s each on 16 vCPUs (AMD EPYC).", "HSE06 band edges of a bulk crystal in our DFT code, 2 runs (4 to 5 atoms): 7 to 8 s each on 16 vCPUs (AMD EPYC).", "r²SCAN+rVV10 relaxation of a slab in our DFT code, 3 runs (88 to 193 atoms): 155 to 1,063 s each on 16 vCPUs (Intel Xeon).", "r²SCAN+rVV10 single point of a slab in our DFT code, 3 runs (88 to 193 atoms): 190 to 888 s each on 16 vCPUs (Intel Xeon)."]}